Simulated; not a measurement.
{"property": "nucleation of a metal on a surface: a small cluster, flat against heaped", "metal": "Rh", "atoms": 5, "substrate": "bare α-Al₂O₃(0001)", "series": ["Rh clusters on bare α-Al₂O₃(0001), by the number of atoms", "Clusters of 5 atoms on bare α-Al₂O₃(0001), by the metal", "Clusters of 5 Rh atoms, by the substrate"], "slab": "The slab was cut from the bulk crystal, with 4 Al–O₃–Al layers, of which the lowest is held. Its back is bare and relaxed. Its cell has 140 atoms.", "method": "Plane-wave PAW DFT, with a dipole correction, a 2×2 k-mesh and 0.03 eV of Gaussian smearing, from which the energies are extrapolated to none. r²SCAN+rVV10 (cutoff 570 eV) chose the structures. PBEsol (510 eV) and rev-vdW-DF2 (510 eV) relaxed those again wherever they give a value, with no wider search. All are on r²SCAN+rVV10's lattice. In the DFT code each final energy had a search for lower electronic states with collinear spins, which doesn't try every magnetic order. There is no spin–orbit, zero-point or thermal term, and no vibrations were calculated. The free atom is in each method's lowest state, which needn't be the real atom's.", "search": "The learned potentials PET-MAD-S v1.6.0 and PET-OMat-S v1.0.0 (with D3) and a third one relaxed 470 random, grown and altered starts, and any that split or came within 4.3 Å of its periodic image was dropped. r²SCAN+rVV10 at 450 eV on a 1×1 k-mesh shifted off Γ began to relax 24 of their low structures, and went on with 8, of which 3 had the full settings. A potential also chose some of the relaxations' steps, but every structure here ends on DFT's own forces (at most 0.06 eV/Å, or 0.08 in the other relaxed methods).", "definitions": "A cluster is heaped if an atom sits on top of others, or stands over 1.2 Å above one and clearly further from the slab, so an upright one counts. Any other is called flat, and can be tilted, puckered or even three-dimensional. Either may be a saddle. One under which a bond of the slab has parted counts apart, as reacted. Reactions, alloying and defects weren't searched for. But for their difference, the energies are of the lower of flat and heaped, and a positive binding is a gain.", "known_errors": "This method missed our own marks against measurements. In r²SCAN+rVV10, dimers' binding on metals had a median error of 47% (0.09 eV; always guessing the measured median gives 34%), too strong in 6 of 14, with the right sign in 10 of 11 changes over 0.1 eV. Lone atoms' binding, nearly all on metals, had a median error of 26% (0.53 eV; always guessing the measured median gives 15%), too strong in 21 of 26, with the right sign in 48 of 62 changes over 0.1 eV. Whether the flat cluster of six is the lower gave the observed wetting in 50 of 59 pairs, and wrongly said 'wets' in 9 and 'does not wet' in 0, while guessing that metals alone are wetted gets 50. No nitride, silica or passivated face was among these. A search of twice the effort from another seed, on 25 random pairs of this sort, ended over 0.1 eV lower for 8 of 129 structures and as much higher for 1 (by at most 1.2 eV, or 11% of that one's binding against free atoms). It found 6 forms that the first hadn't, and missed 3. With a denser mesh (and a metal one layer thicker) or a wider sheet, the binding per atom of 12 clusters of four against free atoms moved by at most 0.09 eV (2%). Heaped less flat moved by at most 0.11 eV (10% of its mean size), but for one case whose new search missed the lowest heap, by 2.0 eV.", "note": "Its flat form's atoms differ in height by 1.4 Å, so that form isn't a level layer.", "energies_eV": {"heaped less flat, for the whole cluster (positive if flat is lower)": {"r²SCAN+rVV10": 0.37, "PBEsol": 0.26, "rev-vdW-DF2": 0.23}, "binding per atom, against lone adatoms": {"r²SCAN+rVV10": 1.54, "PBEsol": 1.87, "rev-vdW-DF2": 1.66}, "binding of the last atom, against a lone adatom": {"r²SCAN+rVV10": 2.14, "PBEsol": 2.41, "rev-vdW-DF2": 2.18}, "energy per atom over the bulk metal": {"r²SCAN+rVV10": 2.14, "PBEsol": 2.33, "rev-vdW-DF2": 2.15}, "binding per atom, against free atoms": {"r²SCAN+rVV10": 3.65, "PBEsol": 4.34, "rev-vdW-DF2": 3.96}, "binding against two clusters, of 3 and 2 atoms": {"r²SCAN+rVV10": 3.15, "PBEsol": 4.02, "rev-vdW-DF2": 3.63}}, "agreement_on_the_sign": {"heaped less flat, for the whole cluster (positive if flat is lower)": "all 3 methods agree", "binding per atom, against lone adatoms": "all 3 methods agree"}, "structures_in_r²SCAN+rVV10": {"surface_cell_ang": [[12.58, 0.0], [-6.29, 10.89]], "flat": {"shape": "three-dimensional", "raised_atoms": 0, "distances_between_neighbours_ang": [2.35, 2.42, 2.45, 2.49, 2.5, 2.57, 2.77], "each_atom's_nearest_in_the_slab_ang": ["Al 2.48", "O 2.20, O 2.23, O 2.36", "O 2.21, O 2.22", "O 2.31", "Al 2.47"], "heights_over_the_clean_slab's_highest_atom_but_H_ang": [2.82, 1.5, 1.55, 1.92, 2.86], "largest_move_of_a_slab_atom_but_H_ang": 0.5, "bader_charge_e": -0.36, "atoms'_Hirshfeld_moments_muB": [0.5, 1.2, 1.1, 1.0, 0.9], "moment_of_the_cell_muB": 5.0, "highest_filled_and_lowest_empty_level_on_the_mesh_from_the_vacuum_eV": [-4.41, -3.78], "binding_within_the_cluster_lifted_off_and_frozen_eV": 11.82, "binding_of_that_frozen_cluster_to_the_slab_eV": 6.42, "distance_to_its_periodic_image_ang": 8.6, "atoms_from_its_middle_ang": ["Rh 0.06 1.35 0.69", "Rh 1.78 0.12 -0.63", "Rh -2.16 1.15 -0.58", "Rh -0.80 -0.81 -0.21", "Rh 1.12 -1.81 0.73"], "nearest_slab_atoms_ang": ["O 0.99 -0.86 -2.43", "O -3.50 0.75 -2.30", "O -0.93 1.19 -2.42", "O 1.84 1.60 -2.29", "O -1.66 -1.46 -2.26", "O 3.47 -0.39 -2.20", "Al 1.22 -2.48 -1.64", "Al 0.30 2.21 -1.63", "Al -3.23 -0.89 -1.76", "O -2.58 3.13 -2.25", "Al 2.10 0.13 -3.57", "Al -2.34 1.70 -3.56", "Al -0.55 -0.38 -3.25"]}, "heaped": {"shape": "three-dimensional", "raised_atoms": 1, "distances_between_neighbours_ang": [2.34, 2.35, 2.38, 2.41, 2.45, 2.5, 3.12], "each_atom's_nearest_in_the_slab_ang": ["Al 2.47", "O 2.12, O 2.22, O 2.37", "Al 2.55", "Al 3.59", "O 2.24, O 2.30"], "heights_over_the_clean_slab's_highest_atom_but_H_ang": [2.64, 1.43, 2.92, 3.56, 1.69], "largest_move_of_a_slab_atom_but_H_ang": 0.58, "bader_charge_e": -0.23, "atoms'_Hirshfeld_moments_muB": [0.9, 0.7, 0.9, 1.3, 1.0], "moment_of_the_cell_muB": 5.0, "highest_filled_and_lowest_empty_level_on_the_mesh_from_the_vacuum_eV": [-4.35, -3.71], "binding_within_the_cluster_lifted_off_and_frozen_eV": 12.22, "binding_of_that_frozen_cluster_to_the_slab_eV": 5.66, "distance_to_its_periodic_image_ang": 9.5, "atoms_from_its_middle_ang": ["Rh -1.27 1.42 0.19", "Rh -0.18 -1.54 -1.02", "Rh 1.49 -0.56 0.47", "Rh -0.91 -0.70 1.11", "Rh 0.87 1.39 -0.76"], "nearest_slab_atoms_ang": ["O 1.05 -1.94 -2.70", "O -1.49 -2.36 -2.61", "O 2.01 0.71 -2.57", "O 0.20 2.64 -2.57", "O -0.65 0.00 -2.75", "Al -2.12 0.63 -1.99", "Al 2.31 -0.93 -1.92", "Al 0.52 1.12 -3.54", "Al -1.21 -4.00 -2.19", "Al -0.36 -1.43 -3.93", "O -2.41 2.25 -2.60", "O 2.99 3.17 -2.61", "Al 1.43 3.80 -3.02"]}}, "lone_adatom": {"binding_against_the_free_atom_eV": {"r²SCAN+rVV10": 2.11, "PBEsol": 2.47, "rev-vdW-DF2": 2.3}, "in_r²SCAN+rVV10": {"each_atom's_nearest_in_the_slab_ang": ["O 2.11, Al 2.38, O 2.39"], "heights_over_the_clean_slab's_highest_atom_but_H_ang": [1.67], "largest_move_of_a_slab_atom_but_H_ang": 0.41, "bader_charge_e": -0.06, "atoms'_Hirshfeld_moments_muB": [1.1], "moment_of_the_cell_muB": 1.0, "highest_filled_and_lowest_empty_level_on_the_mesh_from_the_vacuum_eV": [-4.34, -2.83]}}, "free_atom's_unpaired_electrons": {"r²SCAN+rVV10": 3.0, "PBEsol": 3.0, "rev-vdW-DF2": 3.0, "HSE06+D3(BJ)": 3.0}, "bulk_metal_cohesive_energy_eV": {"r²SCAN+rVV10": 5.79, "PBEsol": 6.67, "rev-vdW-DF2": 6.11}, "clean_slab_in_r²SCAN+rVV10": {"band_edges_from_the_vacuum_on_a_3x3_mesh_through_Gamma_eV": [-6.64, -1.28]}, "other_runs": "Those of the lone adatom, the clean slab and the other references are in this pair's record of two atoms, and each smaller cluster's in its own.", "run_times": ["relaxations with a learned potential, and not DFT, 5 runs (145 atoms): 2 to 18 s each on one shared H100.", "search for a cluster's structures on the learned potential PET-MAD-S v1.6.0 (145 atoms): 1,029 s on 8 vCPUs (AMD EPYC).", "search for a cluster's structures on the learned potential PET-OMat-S v1.0.0 (145 atoms): 1,040 s on 8 vCPUs (AMD EPYC).", "r²SCAN+rVV10 points of a first look at a cluster, in the DFT code, 12 runs (145 atoms): 244 to 574 s each on 8 vCPUs (AMD EPYC, Intel Xeon).", "r²SCAN+rVV10 points of a first look at a cluster (first steps chosen on PET-MAD-S v1.6.0, corrected to them), in the DFT code, 7 runs (145 atoms): 231 to 582 s each on 8 vCPUs (AMD EPYC, Intel Xeon).", "r²SCAN+rVV10 points of a first look at a cluster (first steps chosen on PET-OMat-S v1.0.0, corrected to them), in the DFT code, 5 runs (145 atoms): 266 to 401 s each on 8 vCPUs (AMD EPYC).", "r²SCAN+rVV10 points that relax a cluster (first steps chosen on PET-MAD-S v1.6.0, corrected to them), in the DFT code, 4 runs (145 atoms): 174 to 1,039 s each on 8 vCPUs (AMD EPYC, Intel Xeon).", "r²SCAN+rVV10 points that relax a cluster (first steps chosen on PET-OMat-S v1.0.0, corrected to them), in the DFT code (145 atoms): 388 s on 8 vCPUs (AMD EPYC).", "r²SCAN+rVV10 points that relax a cluster, in the DFT code, 3 runs (145 atoms): 243 to 441 s each on 8 vCPUs (AMD EPYC).", "r²SCAN+rVV10 points that relax a cluster, with the search for lower states (first steps chosen on PET-MAD-S v1.6.0, corrected to them), in the DFT code, 2 runs (145 atoms): 842 to 1,757 s each on 16 vCPUs (AMD EPYC).", "r²SCAN+rVV10 points that relax a cluster, with the search for lower states, in the DFT code (145 atoms): 1,397 s on 16 vCPUs (AMD EPYC).", "PBEsol points that relax a cluster, with the search for lower states (first steps chosen on PET-MAD-S v1.6.0, corrected to them), in the DFT code, 2 runs (145 atoms): 695 to 819 s each on 16 vCPUs (AMD EPYC).", "rev-vdW-DF2 points that relax a cluster, with the search for lower states (first steps chosen on PET-MAD-S v1.6.0, corrected to them), in the DFT code, 2 runs (145 atoms): 998 to 1,162 s each on 16 vCPUs (AMD EPYC, Intel Xeon).", "r²SCAN+rVV10 single points of a cluster lifted off its slab, with the search for lower states, in the DFT code, 2 runs (5 atoms): 499 to 716 s each on 8 vCPUs (AMD EPYC)."]}